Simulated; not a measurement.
{"series": "Wet etching of Si(OH)₃–NH₂ by HF", "what_changes": "the number of explicit waters", "about": "These values are gathered from the members' own records, and the series may have further members that aren't given here. A pair of members is compared in the methods that have both. The methods disagree on it if two put it in opposite orders, each by more than any stated margin, and it's otherwise too close to tell if one is within that margin. Signs are counted likewise. A percentage is null where the mean size is within the margin. Agreement between methods doesn't show that they're right.", "quantities": [{"quantity": "the free-energy barrier at 25 °C, in kJ/mol, as the largest rise from the separate reactants, their complex or an intermediate", "methods_and_checks": ["Each cluster is a free molecule, whose name gives the bond that breaks after a dash, or as atoms 1 and 2 of its SMILES, and one step's rate isn't a film's etch rate. The functionals' values are def2-TZVPD single points by PySCF 2.15.1, in SMD water unless another continuum is named, on B3LYP-D4's structures, which a learned potential proposed, and with B3LYP-D4's vibrations. Any CCSD(T) is Psi4 1.11's DLPNO, with MP2's correction to the basis limit and ωB97M-V's solvation. The separate reactants are the cluster alone, and the etchant with its waters, each at 1 mol/L but for water, which is pure. Every method's barrier is along the path whose top is the lowest found by ωB97M-V, though it may start from a minimum beside that path, and every method's highest free energy is on that same path, which needn't be the lowest by the other methods. These calculations missed their check against measurements. ωB97M-V's barriers are 13 kJ/mol (17%) off on average for molecules in water, and order 49 of 53 clearly different pairs rightly, but its differences are about as far off as the measured ones are large. Against films' etch rates it's 27 kJ/mol (30%) off for Si, Ge and their compounds, and 44 (54%) too low for metals' oxides. It orders only 24 of 35 clear pairs of films rightly, and wrongly makes nitride faster than silica in dilute HF, and Ge slower than Si in H₂O₂."], "members": [{"member": "no further water molecules", "note": "Associative.", "ωB97M-V": 19.8, "PBE0-D3(BJ)": 24.1, "r²SCAN-D4": 21.0, "LC-ωPBE-D3(BJ)": 26.2, "CCSD(T)": 25.6, "ωB97M-V in C-PCM": 19.8}, {"member": "1 further water molecule", "note": "Associative. Its record lists a doubt.", "ωB97M-V": 31.1, "PBE0-D3(BJ)": 28.1, "r²SCAN-D4": 22.5, "LC-ωPBE-D3(BJ)": 30.5, "CCSD(T)": 39.8, "ωB97M-V in C-PCM": 33.7}, {"member": "2 further water molecules", "note": "Associative.", "ωB97M-V": 21.9, "PBE0-D3(BJ)": 23.8, "r²SCAN-D4": 23.3, "LC-ωPBE-D3(BJ)": 26.7, "CCSD(T)": 26.9, "ωB97M-V in C-PCM": 23.1}, {"member": "3 further water molecules", "note": "Associative.", "ωB97M-V": 16.5, "PBE0-D3(BJ)": 21.2, "r²SCAN-D4": 17.7, "LC-ωPBE-D3(BJ)": 23.4, "CCSD(T)": 15.7, "ωB97M-V in C-PCM": 18.5}, {"member": "4 further water molecules", "note": "Associative.", "ωB97M-V": 15.7, "PBE0-D3(BJ)": 19.5, "r²SCAN-D4": 15.8, "LC-ωPBE-D3(BJ)": 22.8, "CCSD(T)": 15.8, "ωB97M-V in C-PCM": 14.4}, {"member": "6 further water molecules", "note": "Associative.", "ωB97M-V": 29.6, "PBE0-D3(BJ)": 36.1, "r²SCAN-D4": 31.2, "LC-ωPBE-D3(BJ)": 33.5, "ωB97M-V in C-PCM": 31.8}], "agreement": {"margin": 4.0, "all methods": {"on_each_member's_sign": {"agree": 6, "disagree": 0}, "on_each_pair's_order": {"agree": 6, "disagree": 0, "too_close_to_tell": 9}}, "PBE0-D3(BJ) against ωB97M-V": {"on_each_member's_sign": {"agree": 6, "disagree": 0}, "on_each_pair's_order": {"agree": 9, "disagree": 0, "too_close_to_tell": 6}, "mean_difference": 3.03, "mean_absolute_difference_as_percent_of_the_mean_size": 18.0, "mean_absolute_difference_in_changes_between_members_as_percent_of_their_mean_size": 47.6}, "r²SCAN-D4 against ωB97M-V": {"on_each_member's_sign": {"agree": 6, "disagree": 0}, "on_each_pair's_order": {"agree": 9, "disagree": 0, "too_close_to_tell": 6}, "mean_difference": -0.517, "mean_absolute_difference_as_percent_of_the_mean_size": 10.5, "mean_absolute_difference_in_changes_between_members_as_percent_of_their_mean_size": 46.4}, "LC-ωPBE-D3(BJ) against ωB97M-V": {"on_each_member's_sign": {"agree": 6, "disagree": 0}, "on_each_pair's_order": {"agree": 7, "disagree": 0, "too_close_to_tell": 8}, "mean_difference": 4.75, "mean_absolute_difference_as_percent_of_the_mean_size": 22.1, "mean_absolute_difference_in_changes_between_members_as_percent_of_their_mean_size": 41.5}, "ωB97M-V in C-PCM against ωB97M-V": {"on_each_member's_sign": {"agree": 6, "disagree": 0}, "on_each_pair's_order": {"agree": 11, "disagree": 0, "too_close_to_tell": 4}, "mean_difference": 1.12, "mean_absolute_difference_as_percent_of_the_mean_size": 6.9, "mean_absolute_difference_in_changes_between_members_as_percent_of_their_mean_size": 22.7}, "CCSD(T) against ωB97M-V": {"on_each_member's_sign": {"agree": 5, "disagree": 0}, "on_each_pair's_order": {"agree": 7, "disagree": 0, "too_close_to_tell": 3}, "mean_difference": 3.76, "mean_absolute_difference_as_percent_of_the_mean_size": 19.4, "mean_absolute_difference_in_changes_between_members_as_percent_of_their_mean_size": 68.2}}}, {"quantity": "the path's highest free energy above the separate reactants at 25 °C, in kJ/mol", "methods_and_checks": ["Each cluster is a free molecule, whose name gives the bond that breaks after a dash, or as atoms 1 and 2 of its SMILES, and one step's rate isn't a film's etch rate. The functionals' values are def2-TZVPD single points by PySCF 2.15.1, in SMD water unless another continuum is named, on B3LYP-D4's structures, which a learned potential proposed, and with B3LYP-D4's vibrations. Any CCSD(T) is Psi4 1.11's DLPNO, with MP2's correction to the basis limit and ωB97M-V's solvation. The separate reactants are the cluster alone, and the etchant with its waters, each at 1 mol/L but for water, which is pure. Every method's barrier is along the path whose top is the lowest found by ωB97M-V, though it may start from a minimum beside that path, and every method's highest free energy is on that same path, which needn't be the lowest by the other methods. These calculations missed their check against measurements. ωB97M-V's barriers are 13 kJ/mol (17%) off on average for molecules in water, and order 49 of 53 clearly different pairs rightly, but its differences are about as far off as the measured ones are large. Against films' etch rates it's 27 kJ/mol (30%) off for Si, Ge and their compounds, and 44 (54%) too low for metals' oxides. It orders only 24 of 35 clear pairs of films rightly, and wrongly makes nitride faster than silica in dilute HF, and Ge slower than Si in H₂O₂."], "members": [{"member": "no further water molecules", "ωB97M-V": 16.9, "PBE0-D3(BJ)": 17.0, "r²SCAN-D4": 9.3, "LC-ωPBE-D3(BJ)": 16.1, "CCSD(T)": 25.6, "ωB97M-V in C-PCM": 19.8}, {"member": "1 further water molecule", "ωB97M-V": 31.1, "PBE0-D3(BJ)": 28.1, "r²SCAN-D4": 19.2, "LC-ωPBE-D3(BJ)": 30.5, "CCSD(T)": 39.8, "ωB97M-V in C-PCM": 33.7}, {"member": "2 further water molecules", "ωB97M-V": 18.8, "PBE0-D3(BJ)": 17.9, "r²SCAN-D4": 6.1, "LC-ωPBE-D3(BJ)": 21.2, "CCSD(T)": 26.9, "ωB97M-V in C-PCM": 21.9}, {"member": "3 further water molecules", "ωB97M-V": 8.9, "PBE0-D3(BJ)": 10.2, "r²SCAN-D4": -1.0, "LC-ωPBE-D3(BJ)": 11.3, "CCSD(T)": 14.8, "ωB97M-V in C-PCM": 11.0}, {"member": "4 further water molecules", "ωB97M-V": 10.1, "PBE0-D3(BJ)": 13.1, "r²SCAN-D4": 0.4, "LC-ωPBE-D3(BJ)": 14.3, "CCSD(T)": 15.8, "ωB97M-V in C-PCM": 14.4}, {"member": "6 further water molecules", "ωB97M-V": 17.9, "PBE0-D3(BJ)": 20.4, "r²SCAN-D4": 9.8, "LC-ωPBE-D3(BJ)": 24.0, "ωB97M-V in C-PCM": 23.2}], "agreement": {"margin": 4.0, "all methods": {"on_each_member's_sign": {"agree": 4, "disagree": 0, "too_close_to_tell": 2}, "on_each_pair's_order": {"agree": 10, "disagree": 0, "too_close_to_tell": 5}}, "PBE0-D3(BJ) against ωB97M-V": {"on_each_member's_sign": {"agree": 6, "disagree": 0}, "on_each_pair's_order": {"agree": 10, "disagree": 0, "too_close_to_tell": 5}, "mean_difference": 0.5, "mean_absolute_difference_as_percent_of_the_mean_size": 10.4, "mean_absolute_difference_in_changes_between_members_as_percent_of_their_mean_size": 30.0}, "r²SCAN-D4 against ωB97M-V": {"on_each_member's_sign": {"agree": 4, "disagree": 0, "too_close_to_tell": 2}, "on_each_pair's_order": {"agree": 11, "disagree": 0, "too_close_to_tell": 4}, "mean_difference": -9.98, "mean_absolute_difference_as_percent_of_the_mean_size": 57.8, "mean_absolute_difference_in_changes_between_members_as_percent_of_their_mean_size": 26.9}, "LC-ωPBE-D3(BJ) against ωB97M-V": {"on_each_member's_sign": {"agree": 6, "disagree": 0}, "on_each_pair's_order": {"agree": 10, "disagree": 0, "too_close_to_tell": 5}, "mean_difference": 2.28, "mean_absolute_difference_as_percent_of_the_mean_size": 15.9, "mean_absolute_difference_in_changes_between_members_as_percent_of_their_mean_size": 35.4}, "ωB97M-V in C-PCM against ωB97M-V": {"on_each_member's_sign": {"agree": 6, "disagree": 0}, "on_each_pair's_order": {"agree": 11, "disagree": 0, "too_close_to_tell": 4}, "mean_difference": 3.38, "mean_absolute_difference_as_percent_of_the_mean_size": 19.6, "mean_absolute_difference_in_changes_between_members_as_percent_of_their_mean_size": 15.4}, "CCSD(T) against ωB97M-V": {"on_each_member's_sign": {"agree": 5, "disagree": 0}, "on_each_pair's_order": {"agree": 8, "disagree": 0, "too_close_to_tell": 2}, "mean_difference": 7.42, "mean_absolute_difference_as_percent_of_the_mean_size": 43.2, "mean_absolute_difference_in_changes_between_members_as_percent_of_their_mean_size": 16.6}}}]}